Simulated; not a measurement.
{"formula": "Lu(CO3)(OH)", "space_group": "P2_12_12_1", "property": "relaxed structure and formation energy", "method": {"name": "r²SCAN", "program": "dft", "known_error": "On oxides and halides in our tests, it missed measured formation enthalpies by 0.07 eV per atom and volumes by 1% on average. Its competing phases and elements may have used any of our builds. Put on one zero, their energies agreed within 0.13 meV per atom in nine of ten, but about one magnetic run in fifty ended in another state."}, "notes": ["A learned potential took the relaxation's first steps, and DFT finished it. No distortion of lower symmetry was looked for, except any that an order of spins or orbitals brings, so the crystal may be unstable against one.", "The hull is built from a list of measured and predicted phases of these elements, in the same method. Most of those were relaxed by a learned potential and then loosely by DFT, which in a few left the potential's cell as it was.", "A label such as O1 counts that element's sites, in the structure's order.", "Our list of phases has no other structure of this formula, so none was compared.", "The gap in r²SCAN is typically 20 to 30% too narrow, by our tests."], "structure": {"cell": {"a": 4.71, "b": 6.871, "c": 8.584}, "sites": [["Lu", "4a", 0.0263, 0.1275, 0.3332], ["H", "4a", 0.1233, 0.2627, 0.0384], ["C", "4a", 0.0118, 0.045, 0.6627], ["O", "4a", 0.0017, 0.8071, 0.3794], ["O", "4a", 0.0395, 0.4398, 0.7184], ["O", "4a", 0.1857, 0.6199, 0.921], ["O", "4a", 0.229, 0.9298, 0.1213]], "relaxed_in": "r²SCAN", "before_relaxation": {"source": "a guess, made by putting other elements into another crystal's structure, and relaxing or resizing it with learned potentials", "space_group": "P2_12_12_1", "cell": {"a": 4.701, "b": 6.863, "c": 8.588}, "sites": [["Lu", "4a", 0.0258, 0.126, 0.3336], ["H", "4a", 0.1276, 0.2628, 0.0405], ["C", "4a", 0.0096, 0.0448, 0.6626], ["O", "4a", 0.0014, 0.8059, 0.3786], ["O", "4a", 0.0406, 0.4399, 0.718], ["O", "4a", 0.1886, 0.6189, 0.9212], ["O", "4a", 0.231, 0.9298, 0.1211]]}}, "values": {"formation_energy_eV_per_atom": -2.294, "energy_above_hull_meV_per_atom": 0, "cohesive_energy_eV_per_atom": 5.96, "band_gap_eV": 5.96, "gap_is_direct": false, "least_direct_gap_eV": 5.99, "density_g_per_cm3": 6.02, "volume_Å3_per_atom": 9.92, "magnetic_order": "none", "dimensions_of_bonding": 3, "is_polar": false, "nearest_neighbours_Å": {"H–O": 0.97, "C–O": 1.27, "Lu–O": 2.21}, "neighbours": {"Lu": "9 O at 2.21 to 2.76 Å [1 more O at 3.20 Å]", "H": "1 O at 0.97 Å, facing 1 O at 2.28 Å (O–H···O 166°)", "C": "3 O (1 at 1.27 and 2 at 1.28 Å)", "O1": "1 H at 0.97 Å and 2 Lu at 2.21 and 2.24 Å (Lu–O–Lu 114°)", "O2 and O3": "1 C at 1.27 to 1.28 Å and 2 Lu at 2.33 to 2.50 Å", "O4": "1 C at 1.28 Å and 3 Lu (1 at 2.43, 1 at 2.46 and 1 at 2.76 Å)"}, "shortest_distances_of_other_pairs_Å": {"Lu–C": 2.88, "Lu–Lu": 3.73}, "lowest_mixture_of_other_formulas": [{"formula": "Lu2(CO3)3", "space_group": "I2_13", "share_of_atoms": 0.5, "formation_energy_eV_per_atom": -2.376, "structure_is_by_analogy": true}, {"formula": "Lu2(CO3)(OH)4", "space_group": "P2_1/c", "share_of_atoms": 0.5, "formation_energy_eV_per_atom": -2.211, "structure_is_by_analogy": true}], "energy_above_that_mixture_meV_per_atom": 0}, "notes_on_the_results": {"notes": ["Through its 9 O, Lu shares edges with 4 Lu and 2 C, and corners with 4 Lu and 3 C. Through its 3 O, C shares edges with 2 Lu, and corners with 3 Lu.", "The formation energy is relative to hcp Lu (ferromagnetic in r²SCAN, unlike the real metal; the moments lower that metal by about 25 meV per Lu atom), H₂ molecules, graphite and O₂ molecules.", "The relaxed crystal is itself among the listed phases, one built by analogy with a form of GdHCO₄.", "No moments survive from a start with parallel spins.", "The band gap is indirect, from the zone-boundary point k = (0, 0, 0.5) to a point near k = (0, 0.2, 0). The least direct gap lies at a point near k = (0, 0.16, 0). Here k is in the reciprocal axes of the conventional cell."]}, "run_times": {"relaxation_and_ground_state": ["The learned potential PET-MAD, first guess at the structure, which DFT may not use (28 atoms): 17 s on 4 vCPUs (AMD EPYC).", "r²SCAN single point (28 atoms, 36 k-points, spin-polarised): 50 s on 4 vCPUs (Intel Xeon).", "r²SCAN single point (28 atoms, 144 k-points): 23 s on 16 vCPUs (Intel Xeon).", "r²SCAN relaxation (28 atoms, 36 k-points, 7 steps): 11 s on 16 vCPUs (Intel Xeon).", "r²SCAN single point with band energies, 2 runs (28 atoms, 36 k-points): 19 s (bands at 22 k-points) and 36 s (bands at 71 k-points) on 16 vCPUs (Intel Xeon).", "Together these used 28 vCPU-minutes."]}}